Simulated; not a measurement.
{"formula": "CaPd3In5", "space_group": "Cmcm", "property": "orbital make-up of the electronic states", "method": {"name": "r²SCAN, with Löwdin's projections of the states", "program": "our DFT code", "known_error": "In our tests on 61 crystals, our DFT code and VASP agreed within 0.05 eV on a centre and 1 point on a share nine times in ten, but another choice of orbitals often changes a share by 10 to 60% of itself, and typically moves a centre by 0.1 eV, or by 0.3 for an early metal's d and 0.7 for a metal's p."}, "notes": ["Our DFT code projects the states on free atoms' orbitals, made orthogonal by Löwdin's method, and our own script averages over energy, so counts and shares are approximate.", "A shell's centre is the mean energy of the middle 80% of its filled states, over all its element's atoms, and its marks are the means around their 10% and 90% points. Its count includes its share of the bonds, so a formally empty shell has one too.", "Energies are from the Fermi level, and states are counted down to −12 eV, or −17 for In 5s and In 5p. A shell may have gaps between its marks, so its centre is a mean and needn't be a level. Weight in a distant band can pull a mark far out, and the centre too.", "Densities of states are of both spins, and are converged to about 5%, except beside narrow peaks and in dips. Those at the Fermi level are averaged over about 0.1 eV, so beside a steep edge they take in its tail.", "The rest of the states lies in shells that aren't named, such as most elements' outer s, or in no orbital, as between the atoms. Most metals' empty p shells aren't projected on, so their neighbours' counts and shares take in part of that weight.", "The empty d shell of Ca is projected on for the shares, and not for the counts.", "The d shell of Ca is wide enough to take in part of the neighbours' states, so its weight at the Fermi level can be too high.", "These states are calculated without spin–orbit coupling, which would split In 5p."], "caution": "The crystal's structure or ground state is in some doubt; see the notes after the results.", "values": {"filled_shells": {"Pd 4d": {"electrons_per_atom": 9.4, "centre_eV": -3.19, "lower_mark_eV": -4.5, "upper_mark_eV": -2.1}, "In 5s": {"electrons_per_atom": 1.1, "centre_eV": -5.85, "lower_mark_eV": -8.8, "upper_mark_eV": -1.4}, "In 5p": {"electrons_per_atom": 2.1, "centre_eV": -3.22, "lower_mark_eV": -7.3, "upper_mark_eV": -0.5}}, "states_at_the_fermi_level_per_eV_per_atom": 0.35, "mean_states_per_eV_per_atom_in_ranges_from_the_fermi_level": {"−1.5 to 0 eV": 0.43, "−0.3 to 0 eV": 0.34, "0 to 0.3 eV": 0.34, "0 to 1.5 eV": 0.31}, "shares_at_the_fermi_level_percent": {"In 5p": 56, "Pd 4d": 17, "In 5s": 9, "Ca 3d": 9, "the rest": 9}, "states_at_the_fermi_level_per_eV_per_atom_of_its_element": {"Ca 3d": 0.28, "Pd 4d": 0.17, "In 5s": 0.059, "In 5p": 0.35}}, "structure": {"cell": {"a": 4.247, "b": 14.028, "c": 13.913}, "sites": [["Ca", "4c", 0, 0.1697, 0.25], ["Pd", "4c", 0, 0.8504, 0.25], ["Pd", "8f", 0, 0.3941, 0.5476], ["In", "4a", 0, 0, 0], ["In", "8f", 0, 0.2069, 0.5649], ["In", "8f", 0, 0.4381, 0.1501]], "relaxed_in": "r²SCAN", "starting_structure": "a guess, made by putting other elements into a known structure and scaling its cell"}, "ground_state": {"method": "r²SCAN", "program": "our DFT code", "energy_above_hull_meV_per_atom": 169, "magnetic_order": "none"}, "notes_on_the_results": {"notes": ["Within 1.5 eV of the Fermi level the density of states, per eV and atom and averaged over about 0.1 eV, is highest (0.49) at −1.05 eV. Within 1.5 eV of the Fermi level it is lowest (0.18) at +1.25 eV.", "The remaining notes are on the crystal's structure and ground state.", "The crystal's relaxation moved far from the starting structure."]}, "run_times": {"this_property": ["Our DFT code, r²SCAN single point with density of states, 2 runs (18 atoms, 243 k-points, 1,280-point k-mesh for the density of states): 2.7 to 3.2 min each on 16 vCPUs (Intel Xeon).", "Of these, the runs added for the analysis of the shells (methods run: r²SCAN) used 43 vCPU-minutes.", "Of these, the runs added for the analysis of the Fermi level (methods run: r²SCAN) used 51 vCPU-minutes.", "A calculation may also rest on runs that weren't added for it."]}}